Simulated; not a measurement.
{"material": "R3m InSe(0001) on Fm-3m SrO(100)", "family": "junctions of semiconductors and insulators", "design": {"substrate": "SrO", "film": "InSe R3m", "fit": 1}, "method": "One abrupt interface between two stoichiometric slabs in vacuum, at 0 K, with the film strained to the substrate. Indices are on the axes of each space group's standard setting. Each crystal was relaxed beforehand in r²SCAN+rVV10 in VASP. The learned potential PET-MAD ranked its faces and endings, and with D3 chose the arrangement, and but for magnetic metals and some other magnets set the film's thinning and inner displacements and each slab's far face, which DFT holds as they are. r²SCAN+rVV10 in our DFT code (PAW, 480 eV, dipole correction) relaxed up to 6 Å on each side of the interface, and the same atoms of each slab alone, for up to three pairs of endings. The values are those of the pair with the highest work of separation less the cost of its two cuts, which is the potential's less what the bare slabs gain in DFT. Band edges are those of the unstrained bulk crystals in HSE06, plus any spin–orbit shift from r²SCAN in VASP, lined up by the atoms' potentials in each slab's middle, and followed to the interface along any field there.", "check_against_measurements": {"summary": "The valence offsets were compared with published measurements on 103 pairs, whatever face was measured, and the conduction offsets on 40, many of them derived from measured gaps. They were 0.91 and 0.93 eV off (root mean square). Half of the valence offsets were within 0.38 eV, but 19 missed by over 1 eV, and the worst by 3.9 eV. Sorted afterwards, those with a face that is said to be made neutral by a partly filled plane, or with a warning of a field, did no better than predicting no change, and those with a gap of over 6 eV were about 1.2 eV off. The work and the dipole are unchecked. About a fifth of the library was added after this comparison: most of its magnets, ordered alloys and semimetals, every crystal of over 24 atoms, and those with Pr, Nd or a noble gas.", "properties": {"valence offset": {"bar": "missed, with a mean error in a change of 0.92 eV, against a bar of 0.35 and 1.76 for predicting no change", "least_change_taken_as_resolved": "0.95 eV"}, "conduction offset": {"bar": "missed, with a mean error in a change of 0.70 eV, against a bar of 0.35 and 1.42 for predicting no change", "least_change_taken_as_resolved": "0.95 eV"}}}, "known_limit": "Our DFT code often warns that a k-mesh, which is shifted off Γ, lacks the crystal's symmetry. For 107 bulk crystals with that warning, the HSE06 gaps were within 0.1 eV of VASP's. Its effect on the slabs is untested.", "warnings": ["Nothing tests how far the two crystals would react in time, or whether this interface could be grown. Other faces, endings or oxygen contents can give very different values."], "caution": "Some of these results are doubtful; see the notes after them.", "substrate": {"formula": "SrO", "space_group": "Fm-3m", "lattice_lengths_A": [5.149, 5.149, 5.149], "face": "(100)", "cells_in_the_ending": 1, "outer_planes_before_relaxing": "SrO, SrO at 2.6 Å", "on_the_relaxed_bare_face": "each element's outermost atom lies at a depth of 0.0 Å for Sr and 0.1 Å for O", "hse06_gap_eV": 4.77, "r2scan_rvv10_gap_without_spin_orbit_coupling_eV": 3.75, "spin_orbit_coupling_included": true, "bare_ionisation_energy_eV": 4.81, "bare_electron_affinity_eV": 0.04}, "film": {"formula": "InSe", "space_group": "R3m", "lattice_lengths_A": [4.022, 4.022, 25.297], "face": "(0001)", "cells_in_the_ending": 1, "outer_planes_before_relaxing": "Se, In at 1.3 Å", "on_the_relaxed_bare_face": "each element's outermost atom lies at a depth of 0.0 Å for Se and 1.2 Å for In", "note": "The lattice lengths are the unstrained crystal's, and the bare levels the strained film's.", "hse06_gap_eV": 1.12, "r2scan_rvv10_gap_without_spin_orbit_coupling_eV": 0.8, "spin_orbit_coupling_included": true, "bare_ionisation_energy_eV": 5.74, "bare_electron_affinity_eV": 4.61}, "fit": "7 cells of InSe(0001) on 8 of SrO(100), with [10-10] along [011], in 106.0 Å² and 196 atoms; the film is strained by +4.5% and +3.5% in the plane and −2.9% along its normal", "values": {"valence_offset_eV": -0.11, "conduction_offset_eV": -3.76, "work_of_separation_J_per_m2": 0.35, "shortest_distance_across_A": 3.32, "interface_dipole_eV": 0.81, "alignment": "between types I and II, as the two valence edges are nearly level"}, "standard_errors": {}, "definitions": {"valence_offset_eV": "The film's valence edge less the substrate's.", "conduction_offset_eV": "The film's conduction edge less the substrate's.", "work_of_separation_J_per_m2": "The energy to part the interface into two relaxed slabs, with the film still strained.", "shortest_distance_across_A": "The shortest distance between an atom of the substrate and one of the film.", "interface_dipole_eV": "How far joining raises the film's levels against the substrate's, from where a common vacuum level puts them."}, "search": ["the learned potential PET-MAD, with D3's dispersion, relaxed 32 placings, and has a work of separation of 0.52 J/m² for this one", "SrO ends, before relaxing and in one cell of its face, in SrO, SrO at 2.6 Å", "InSe ends, before relaxing and in one cell of its face, in Se, In at 1.3 Å"], "other_endings": [], "bonding": "shortest distance across 3.32 Å (Se–Sr, the film's atom first); contacts within 1.17 times their covalent radii and 0.7 Å of both atoms' shortest: Se–Sr 7.5 per nm² at 3.32–3.68 Å", "structure": {"cell_A": [[-7.282, 0.0, 0.0], [-3.641, -14.563, 0.0], [0.0, 0.0, 53.76]], "symbols": "Sr O Sr O Sr O Sr O Sr O Sr O Sr O Sr O Sr O Sr O Sr O Sr O Sr O Sr O Sr O Sr O Sr O Sr O Sr O Sr O Sr O Sr O Sr O Sr O Sr O Sr O Sr O Sr O Sr O Sr O Sr O Sr O Sr O Sr O Sr O Sr O Sr O Sr O Sr O Sr O Sr O Sr O Sr O Sr O Sr O Sr O Sr O Sr O Sr O Sr O Sr O Sr O Sr O Sr O Sr O Sr O Se In In Se Se In In Se Se In In Se Se In In Se Se In In Se Se In In Se Se In In Se Se In In Se Se In In Se Se In In Se Se In In Se Se In In Se Se In In Se Se In In Se Se In In Se Se In In Se Se In In Se Se In In Se Se In In Se Se In In Se Se In In Se", "substrate_atoms": 112, "positions_from_the_learned_potential_A": [[-7.28, -10.92, 6.75], [-5.46, -9.11, 6.82], [-5.46, -9.1, 9.3], [-7.28, -10.92, 9.3], [-7.28, -10.92, 11.88], [-5.46, -9.1, 11.88], [-5.46, -9.1, 14.46], [-7.28, -10.92, 14.46], [-7.28, -10.92, 17.03], [-5.46, -9.1, 17.03], [-5.46, -9.1, 19.62], [-7.28, -10.92, 19.59], [-7.28, -10.92, 22.2], [-5.45, -9.1, 22.07], [-7.28, -7.28, 6.75], [-5.46, -5.47, 6.82], [-5.46, -5.46, 9.3], [-7.28, -7.28, 9.3], [-7.28, -7.28, 11.88], [-5.46, -5.46, 11.88], [-5.46, -5.46, 14.46], [-7.28, -7.28, 14.46], [-7.28, -7.28, 17.03], [-5.46, -5.46, 17.03], [-5.47, -5.46, 19.62], [-7.28, -7.28, 19.59], [-7.28, -7.28, 22.22], [-5.45, -5.46, 22.07], [-7.28, -3.64, 6.75], [-5.46, -1.82, 6.82], [-5.46, -1.82, 9.3], [-7.28, -3.64, 9.3], [-7.28, -3.64, 11.88], [-5.46, -1.82, 11.88], [-5.46, -1.82, 14.46], [-7.28, -3.64, 14.46], [-7.28, -3.64, 17.03], [-5.46, -1.82, 17.03], [-5.46, -1.82, 19.62], [-7.28, -3.64, 19.6], [-7.28, -3.64, 22.24], [-5.45, -1.82, 22.07], [-3.64, -10.92, 6.75], [-9.1, -9.11, 6.82], [-9.1, -9.1, 9.3], [-3.64, -10.92, 9.3], [-3.64, -10.92, 11.88], [-9.1, -9.1, 11.88], [-9.1, -9.1, 14.46], [-3.64, -10.92, 14.46], [-3.64, -10.92, 17.03], [-9.1, -9.1, 17.03], [-9.1, -9.1, 19.62], [-3.64, -10.92, 19.59], [-3.64, -10.92, 22.22], [-9.09, -9.1, 22.07], [-3.64, -7.28, 6.75], [-1.82, -5.47, 6.82], [-1.82, -5.46, 9.3], [-3.64, -7.28, 9.3], [-3.64, -7.28, 11.88], [-1.82, -5.46, 11.88], [-1.82, -5.46, 14.46], [-3.64, -7.28, 14.46], [-3.64, -7.28, 17.03], [-1.82, -5.46, 17.03], [-1.82, -5.46, 19.62], [-3.64, -7.28, 19.59], [-3.64, -7.28, 22.2], [-1.81, -5.46, 22.07], [-3.64, -3.64, 6.75], [-1.82, -1.82, 6.82], [-1.82, -1.82, 9.3], [-3.64, -3.64, 9.3], [-3.64, -3.64, 11.88], [-1.82, -1.82, 11.88], [-1.82, -1.82, 14.46], [-3.64, -3.64, 14.46], [-3.64, -3.64, 17.03], [-1.82, -1.82, 17.03], [-1.81, -1.82, 19.62], [-3.64, -3.64, 19.58], [-3.64, -3.64, 22.19], [-1.81, -1.82, 22.07], [-7.28, -14.56, 6.75], [-5.46, -12.75, 6.82], [-5.46, -12.74, 9.3], [-7.28, -14.56, 9.3], [-3.64, 0.0, 11.88], [-5.46, -12.74, 11.88], [-5.46, -12.74, 14.46], [-3.64, 0.0, 14.46], [-3.64, 0.0, 17.03], [-5.46, -12.74, 17.03], [-5.46, -12.74, 19.62], [-7.28, -14.56, 19.58], [-7.27, -14.56, 22.19], [-5.46, -12.74, 22.07], [-3.64, -14.56, 6.75], [-9.1, -12.75, 6.82], [-9.1, -12.74, 9.3], [-3.64, -14.56, 9.3], [0.0, 0.0, 11.88], [-9.1, -12.74, 11.88], [-9.1, -12.74, 14.46], [0.0, 0.0, 14.46], [0.0, 0.0, 17.03], [-9.1, -12.74, 17.03], [-9.1, -12.74, 19.62], [-10.92, -14.56, 19.6], [-10.92, -14.56, 22.24], [-9.1, -12.74, 22.07], [-2.36, -1.78, 47.01], [-4.78, -14.26, 45.83], [-4.79, -14.26, 43.02], [-6.01, -3.86, 41.84], [-4.78, -14.26, 38.81], [-7.21, -1.78, 37.63], [-7.21, -1.78, 34.84], [-4.79, -14.26, 33.66], [-7.21, -1.78, 30.62], [-9.63, -14.26, 29.47], [-5.94, -12.18, 26.66], [-7.19, -1.79, 25.42], [-6.01, -3.86, 47.01], [-4.78, -1.78, 45.83], [-4.79, -1.78, 43.02], [-2.37, -5.94, 41.84], [-4.78, -1.78, 38.81], [-3.56, -3.86, 37.63], [-3.57, -3.86, 34.84], [-4.79, -1.78, 33.66], [-3.57, -3.86, 30.62], [-2.35, -1.78, 29.46], [-9.6, -14.28, 26.65], [-3.54, -3.87, 25.48], [-6.01, -8.02, 47.01], [-4.78, -5.94, 45.83], [-4.79, -5.94, 43.02], [-9.65, -10.1, 41.84], [-4.78, -5.94, 38.81], [-3.56, -8.02, 37.63], [-3.57, -8.02, 34.84], [-4.79, -5.94, 33.66], [-3.57, -8.02, 30.62], [-2.35, -5.94, 29.46], [-5.96, -3.87, 26.65], [-3.53, -8.04, 25.46], [-2.36, -5.94, 47.01], [-1.14, -3.86, 45.83], [-1.14, -3.86, 43.02], [-6.01, -8.02, 41.84], [-1.14, -3.86, 38.81], [-7.21, -5.94, 37.63], [-7.21, -5.94, 34.84], [-1.15, -3.86, 33.66], [-7.21, -5.94, 30.62], [-5.99, -3.86, 29.47], [-2.3, -1.79, 26.66], [-7.18, -5.95, 25.42], [-6.01, -12.18, 47.01], [-4.78, -10.1, 45.83], [-4.79, -10.1, 43.02], [-9.65, -14.26, 41.84], [-4.78, -10.1, 38.81], [-3.56, -12.18, 37.63], [-3.57, -12.18, 34.84], [-4.79, -10.1, 33.66], [-3.57, -12.18, 30.62], [-9.63, -10.1, 29.47], [-5.95, -8.02, 26.66], [-3.54, -12.19, 25.43], [-9.65, -10.1, 47.01], [-8.43, -8.02, 45.83], [-8.43, -8.02, 43.02], [-6.01, -12.18, 41.84], [-8.43, -8.02, 38.81], [-7.21, -10.1, 37.63], [-7.21, -10.1, 34.84], [-8.43, -8.02, 33.66], [-7.21, -10.1, 30.62], [-5.99, -8.02, 29.47], [-2.3, -5.96, 26.66], [-7.18, -10.11, 25.46], [-9.65, -14.26, 47.01], [-8.43, -12.18, 45.83], [-8.43, -12.18, 43.02], [-2.37, -1.78, 41.84], [-8.43, -12.18, 38.81], [-7.21, -14.26, 37.63], [-7.21, -14.26, 34.84], [-8.43, -12.18, 33.66], [-7.21, -14.26, 30.62], [-5.99, -12.18, 29.46], [-9.58, -10.13, 26.66], [-7.18, -14.27, 25.48]], "relaxed_positions_A": [[-7.28, -10.92, 6.75], [-5.46, -9.11, 6.82], [-5.46, -9.1, 9.3], [-7.28, -10.92, 9.3], [-7.28, -10.92, 11.88], [-5.46, -9.1, 11.88], [-5.46, -9.1, 14.46], [-7.28, -10.92, 14.46], [-7.28, -10.92, 17.03], [-5.46, -9.1, 17.03], [-5.46, -9.1, 19.61], [-7.28, -10.92, 19.62], [-7.28, -10.93, 22.16], [-5.46, -9.1, 22.09], [-7.28, -7.28, 6.75], [-5.46, -5.47, 6.82], [-5.46, -5.46, 9.3], [-7.28, -7.28, 9.3], [-7.28, -7.28, 11.88], [-5.46, -5.46, 11.88], [-5.46, -5.46, 14.46], [-7.28, -7.28, 14.46], [-7.28, -7.28, 17.03], [-5.46, -5.46, 17.03], [-5.46, -5.46, 19.61], [-7.28, -7.28, 19.63], [-7.28, -7.28, 22.17], [-5.46, -5.46, 22.09], [-7.28, -3.64, 6.75], [-5.46, -1.82, 6.82], [-5.46, -1.82, 9.3], [-7.28, -3.64, 9.3], [-7.28, -3.64, 11.88], [-5.46, -1.82, 11.88], [-5.46, -1.82, 14.46], [-7.28, -3.64, 14.46], [-7.28, -3.64, 17.03], [-5.46, -1.82, 17.03], [-5.46, -1.82, 19.61], [-7.28, -3.64, 19.64], [-7.28, -3.64, 22.18], [-5.46, -1.82, 22.09], [-3.64, -10.92, 6.75], [-9.1, -9.11, 6.82], [-9.1, -9.1, 9.3], [-3.64, -10.92, 9.3], [-3.64, -10.92, 11.88], [-9.1, -9.1, 11.88], [-9.1, -9.1, 14.46], [-3.64, -10.92, 14.46], [-3.64, -10.92, 17.03], [-9.1, -9.1, 17.03], [-9.1, -9.1, 19.61], [-3.64, -10.92, 19.63], [-3.64, -10.92, 22.17], [-9.1, -9.1, 22.09], [-3.64, -7.28, 6.75], [-1.82, -5.47, 6.82], [-1.82, -5.46, 9.3], [-3.64, -7.28, 9.3], [-3.64, -7.28, 11.88], [-1.82, -5.46, 11.88], [-1.82, -5.46, 14.46], [-3.64, -7.28, 14.46], [-3.64, -7.28, 17.03], [-1.82, -5.46, 17.03], [-1.82, -5.46, 19.61], [-3.64, -7.28, 19.62], [-3.64, -7.28, 22.16], [-1.82, -5.46, 22.09], [-3.64, -3.64, 6.75], [-1.82, -1.82, 6.82], [-1.82, -1.82, 9.3], [-3.64, -3.64, 9.3], [-3.64, -3.64, 11.88], [-1.82, -1.82, 11.88], [-1.82, -1.82, 14.46], [-3.64, -3.64, 14.46], [-3.64, -3.64, 17.03], [-1.82, -1.82, 17.03], [-1.82, -1.82, 19.61], [-3.64, -3.64, 19.62], [-3.64, -3.64, 22.15], [-1.82, -1.82, 22.09], [-7.28, -14.56, 6.75], [-5.46, -12.75, 6.82], [-5.46, -12.74, 9.3], [-7.28, -14.56, 9.3], [-3.64, 0.0, 11.88], [-5.46, -12.74, 11.88], [-5.46, -12.74, 14.46], [-3.64, 0.0, 14.46], [-3.64, 0.0, 17.03], [-5.46, -12.74, 17.03], [-5.46, -12.74, 19.61], [-7.28, -14.56, 19.62], [-7.28, -14.56, 22.15], [-5.46, -12.74, 22.09], [-3.64, -14.56, 6.75], [-9.1, -12.75, 6.82], [-9.1, -12.74, 9.3], [-3.64, -14.56, 9.3], [0.0, 0.0, 11.88], [-9.1, -12.74, 11.88], [-9.1, -12.74, 14.46], [0.0, 0.0, 14.46], [0.0, 0.0, 17.03], [-9.1, -12.74, 17.03], [-9.1, -12.74, 19.61], [-10.92, -14.56, 19.64], [-10.92, -14.56, 22.18], [-9.1, -12.75, 22.09], [-2.35, -1.79, 46.95], [-4.77, -14.27, 45.76], [-4.77, -14.27, 42.96], [-5.99, -3.87, 41.78], [-4.77, -14.27, 38.75], [-7.19, -1.79, 37.57], [-7.2, -1.79, 34.78], [-4.78, -14.27, 33.6], [-7.2, -1.79, 30.56], [-9.62, -14.27, 29.39], [-5.93, -12.16, 26.59], [-7.18, -1.79, 25.36], [-5.99, -3.87, 46.95], [-4.77, -1.79, 45.76], [-4.77, -1.79, 42.96], [-2.35, -5.95, 41.78], [-4.77, -1.79, 38.75], [-3.55, -3.87, 37.57], [-3.56, -3.87, 34.78], [-4.78, -1.79, 33.6], [-3.56, -3.87, 30.56], [-2.33, -1.79, 29.39], [-9.6, -14.29, 26.6], [-3.53, -3.87, 25.46], [-5.99, -8.03, 46.95], [-4.77, -5.95, 45.76], [-4.77, -5.95, 42.96], [-9.63, -10.11, 41.78], [-4.77, -5.95, 38.75], [-3.55, -8.03, 37.57], [-3.56, -8.03, 34.78], [-4.78, -5.95, 33.6], [-3.56, -8.03, 30.56], [-2.34, -5.95, 29.39], [-5.96, -3.86, 26.6], [-3.53, -8.05, 25.43], [-2.35, -5.95, 46.95], [-1.13, -3.87, 45.76], [-1.13, -3.87, 42.96], [-5.99, -8.03, 41.78], [-1.13, -3.87, 38.75], [-7.19, -5.95, 37.57], [-7.2, -5.95, 34.78], [-1.14, -3.87, 33.6], [-7.2, -5.95, 30.56], [-5.98, -3.87, 29.4], [-2.29, -1.79, 26.59], [-7.18, -5.93, 25.38], [-5.99, -12.19, 46.95], [-4.77, -10.11, 45.76], [-4.77, -10.11, 42.96], [-9.63, -14.27, 41.78], [-4.77, -10.11, 38.75], [-3.55, -12.19, 37.57], [-3.56, -12.19, 34.78], [-4.78, -10.11, 33.6], [-3.56, -12.19, 30.56], [-9.62, -10.11, 29.39], [-5.95, -8.0, 26.59], [-3.53, -12.21, 25.39], [-9.63, -10.11, 46.95], [-8.41, -8.03, 45.76], [-8.41, -8.03, 42.96], [-5.99, -12.19, 41.78], [-8.41, -8.03, 38.75], [-7.19, -10.11, 37.57], [-7.2, -10.11, 34.78], [-8.42, -8.03, 33.6], [-7.2, -10.11, 30.56], [-5.98, -8.03, 29.39], [-2.29, -5.97, 26.59], [-7.18, -10.09, 25.42], [-9.63, -14.27, 46.95], [-8.41, -12.19, 45.76], [-8.41, -12.19, 42.96], [-2.35, -1.79, 41.78], [-8.41, -12.19, 38.75], [-7.19, -14.27, 37.57], [-7.2, -14.27, 34.78], [-8.42, -12.19, 33.6], [-7.2, -14.27, 30.56], [-5.98, -12.19, 29.39], [-9.59, -10.14, 26.59], [-7.17, -14.26, 25.46]], "largest_force_eV_per_A": 0.017}, "notes_on_the_results": {"warnings": ["The slab of InSe carries a field, by which its levels are put 0.15 eV lower at the interface than in its middle. The values are less sure for that."]}, "run_times": ["structure search with the learned potential PET-MAD and D3 (196 atoms): 219 s on 16 vCPUs (AMD EPYC).", "r²SCAN+rVV10 potentials and edges of a bulk crystal in our DFT code, 2 runs (2 to 4 atoms): 6 to 8 s each on 16 vCPUs (Intel Xeon).", "HSE06 band edges of a bulk crystal in our DFT code, 2 runs (2 to 4 atoms): 6 to 13 s each on 16 vCPUs (AMD EPYC, Intel Xeon).", "r²SCAN+rVV10 relaxation of a slab in our DFT code, 3 runs (84 to 196 atoms): 67 to 1,170 s each on 16 vCPUs (AMD EPYC).", "r²SCAN+rVV10 single point of a slab in our DFT code, 3 runs (84 to 196 atoms): 34 to 580 s each on 16 vCPUs (AMD EPYC)."]}